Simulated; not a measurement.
{"series": "Reactions of TiCl4 in the gas: exchange at Ti–Cl", "what_changes": "the other molecule", "about": "These values are gathered from the members' own records, and the series may have further members that aren't given here. A pair of members is compared in the methods that have both. The methods disagree on it if two put it in opposite orders, each by more than any stated margin, and it's otherwise too close to tell if one is within that margin. Signs are counted likewise. A percentage is null where the mean size is within the margin. Agreement between methods doesn't show that they're right.", "quantities": [{"quantity": "the reaction's enthalpy at 298 K, in kJ/mol", "methods_and_checks": ["Single points in def2-TZVPD in PySCF, on ωB97X-D3(BJ) structures (or in a few cases ωB97X-V's) that the learned potential OrbMol-v2 proposed, with harmonic thermal terms. Each is one reaction of free molecules in the gas, which was listed by rule, and the pair may react faster in another way. Against measurements on small molecules, ωB97M-V missed three of our five marks. Its reaction enthalpies are off by 7 kJ/mol on average (8%) in 27 cases with no transition metal, which passed, and by 20 (24%) in 14 with one, which missed. Its 16 rates of abstraction are off threefold on average, which passed. Its 12 other rates are off twentyfold, and their changes between like cases by 106%, which missed. The worst are its only two of transition metals: Ti(NMe2)4 with NH3 is ten million times too slow, for no known reason, and Fe(CO)4 with H2, which changes spin, 20,000 times too fast. Its 20 activation energies are off by 7 kJ/mol (42%), which missed. In that order CCSD(T), which lacks that Ti case, is off by 6%, 16%, elevenfold, eightfold and 21%. Four more cases have no calculated rate. Nearly all the rates are of silanes and germanes, and none is of Mo, W, Ru, Rh or Ir, nor of an exchange between centres, a silylation, an addition to an oxo or a transfer of O."], "members": [{"member": "TiCl4 + (CH3)2NNH2 → Ti(CH3N(CH3)NH)Cl3 + HCl", "ωB97M-V": -13.9, "PW6B95-D3(BJ)": -9.6, "PBE0-D3(BJ)": -8.6, "r²SCAN-D4": -3.1}, {"member": "TiCl4 + (CH3)3CNH2 → Ti((CH3)3CNH)Cl3 + HCl", "ωB97M-V": 31.3, "PW6B95-D3(BJ)": 35.9, "PBE0-D3(BJ)": 35.1, "r²SCAN-D4": 41.6}, {"member": "TiCl4 + Al(C2H5)3 → Ti(C2H5)Cl3 + Al(C2H5)2Cl", "note": "Its own record has doubts.", "ωB97M-V": -40.9, "PW6B95-D3(BJ)": -34.1, "PBE0-D3(BJ)": -32.4, "r²SCAN-D4": -26.4}, {"member": "TiCl4 + Al(CH3)3 → Ti(CH3)Cl3 + Al(CH3)2Cl", "note": "Its own record has doubts.", "ωB97M-V": -26.0, "PW6B95-D3(BJ)": -17.4, "PBE0-D3(BJ)": -16.6, "r²SCAN-D4": -10.9}, {"member": "TiCl4 + Al(N(CH3)2)3 → Ti(N(CH3)2)Cl3 + Al(N(CH3)2)2Cl", "note": "Its own record has doubts.", "ωB97M-V": -56.7, "PW6B95-D3(BJ)": -53.4, "PBE0-D3(BJ)": -56.3, "r²SCAN-D4": -51.5}, {"member": "TiCl4 + AlH(CH3)2 → TiHCl3 + Al(CH3)2Cl", "ωB97M-V": -12.2, "PW6B95-D3(BJ)": 0.9, "PBE0-D3(BJ)": 2.2, "r²SCAN-D4": 10.4}, {"member": "TiCl4 + AlH3 → TiHCl3 + AlH2Cl", "ωB97M-V": -2.8, "PW6B95-D3(BJ)": 9.9, "PBE0-D3(BJ)": 11.7, "r²SCAN-D4": 19.5}, {"member": "TiCl4 + AlI3 → TiCl3I + AlClI2", "ωB97M-V": 2.5, "PW6B95-D3(BJ)": -0.3, "PBE0-D3(BJ)": 1.9, "r²SCAN-D4": -1.0}, {"member": "TiCl4 + BH3 → TiHCl3 + BH2Cl", "ωB97M-V": 61.4, "PW6B95-D3(BJ)": 71.6, "PBE0-D3(BJ)": 71.9, "r²SCAN-D4": 83.5}, {"member": "TiCl4 + CH3C(O)OH → Ti(CH3C(O)O)Cl3 + HCl", "ωB97M-V": 2.5, "PW6B95-D3(BJ)": 6.8, "PBE0-D3(BJ)": 9.5, "r²SCAN-D4": 3.3}, {"member": "TiCl4 + CH3CH(CH3)OH → Ti(CH3CH(CH3)O)Cl3 + HCl", "ωB97M-V": -29.2, "PW6B95-D3(BJ)": -24.2, "PBE0-D3(BJ)": -23.7, "r²SCAN-D4": -23.9}, {"member": "TiCl4 + CH3CH2OH → Ti(CH3CH2O)Cl3 + HCl", "ωB97M-V": -25.6, "PW6B95-D3(BJ)": -21.2, "PBE0-D3(BJ)": -20.2, "r²SCAN-D4": -20.8}, {"member": "TiCl4 + CH3OH → Ti(CH3O)Cl3 + HCl", "ωB97M-V": -22.2, "PW6B95-D3(BJ)": -17.9, "PBE0-D3(BJ)": -16.5, "r²SCAN-D4": -17.6}, {"member": "TiCl4 + CH3SH → Ti(CH3S)Cl3 + HCl", "ωB97M-V": 44.3, "PW6B95-D3(BJ)": 40.9, "PBE0-D3(BJ)": 40.5, "r²SCAN-D4": 43.6}, {"member": "TiCl4 + H2O2 → Ti(OOH)Cl3 + HCl", "ωB97M-V": -11.7, "PW6B95-D3(BJ)": -6.2, "PBE0-D3(BJ)": -4.4, "r²SCAN-D4": -16.3}, {"member": "TiCl4 + HBr → TiBrCl3 + HCl", "ωB97M-V": 1.3, "PW6B95-D3(BJ)": -1.3, "PBE0-D3(BJ)": -1.3, "r²SCAN-D4": 0.1}, {"member": "TiCl4 + HCOOH → Ti(HCOO)Cl3 + HCl", "ωB97M-V": 17.6, "PW6B95-D3(BJ)": 22.2, "PBE0-D3(BJ)": 25.4, "r²SCAN-D4": 18.9}, {"member": "TiCl4 + HI → TiCl3I + HCl", "ωB97M-V": 14.6, "PW6B95-D3(BJ)": 7.7, "PBE0-D3(BJ)": 7.5, "r²SCAN-D4": 10.8}, {"member": "TiCl4 + HN(CH3)2 → Ti(N(CH3)2)Cl3 + HCl", "ωB97M-V": 24.0, "PW6B95-D3(BJ)": 28.7, "PBE0-D3(BJ)": 27.4, "r²SCAN-D4": 31.0}, {"member": "TiCl4 + N2H4 → Ti(NH2NH)Cl3 + HCl", "ωB97M-V": -4.0, "PW6B95-D3(BJ)": 0.9, "PBE0-D3(BJ)": 0.6, "r²SCAN-D4": 3.7}, {"member": "TiCl4 + PH3 → Ti(PH2)Cl3 + HCl", "ωB97M-V": 112.9, "PW6B95-D3(BJ)": 114.5, "PBE0-D3(BJ)": 111.1, "r²SCAN-D4": 120.9}, {"member": "TiCl4 + Si2Cl6 → Ti(SiCl3)Cl3 + SiCl4", "ωB97M-V": 50.9, "PW6B95-D3(BJ)": 62.7, "PBE0-D3(BJ)": 68.0, "r²SCAN-D4": 78.2}, {"member": "TiCl4 + Si2H6 → Ti(SiH3)Cl3 + SiH3Cl", "ωB97M-V": 53.6, "PW6B95-D3(BJ)": 67.2, "PBE0-D3(BJ)": 73.0, "r²SCAN-D4": 86.2}, {"member": "TiCl4 + Si2H6 → TiHCl3 + SiH3SiH2Cl", "ωB97M-V": 74.5, "PW6B95-D3(BJ)": 88.0, "PBE0-D3(BJ)": 89.1, "r²SCAN-D4": 101.0}, {"member": "TiCl4 + SiH(CH3)3 → TiHCl3 + SiCl(CH3)3", "ωB97M-V": 44.3, "PW6B95-D3(BJ)": 59.8, "PBE0-D3(BJ)": 59.7, "r²SCAN-D4": 70.4}, {"member": "TiCl4 + SiH2Cl2 → Ti(SiHCl2)Cl3 + HCl", "ωB97M-V": 147.7, "PW6B95-D3(BJ)": 152.8, "PBE0-D3(BJ)": 150.1, "r²SCAN-D4": 171.1}, {"member": "TiCl4 + SiH2Cl2 → TiHCl3 + SiHCl3", "note": "Its own record has doubts.", "ωB97M-V": 65.4, "PW6B95-D3(BJ)": 79.7, "PBE0-D3(BJ)": 80.4, "r²SCAN-D4": 90.3}, {"member": "TiCl4 + SiH2I2 → TiCl3I + SiH2ClI", "ωB97M-V": -1.0, "PW6B95-D3(BJ)": -4.3, "PBE0-D3(BJ)": -1.6, "r²SCAN-D4": -3.3}, {"member": "TiCl4 + SiH3N(CH3)2 → Ti(N(CH3)2)Cl3 + SiH3Cl", "ωB97M-V": -15.6, "PW6B95-D3(BJ)": -13.5, "PBE0-D3(BJ)": -14.6, "r²SCAN-D4": -11.3}, {"member": "TiCl4 + SiH4 → Ti(SiH3)Cl3 + HCl", "ωB97M-V": 146.4, "PW6B95-D3(BJ)": 154.2, "PBE0-D3(BJ)": 150.9, "r²SCAN-D4": 171.8}, {"member": "TiCl4 + SiHCl3 → Ti(SiCl3)Cl3 + HCl", "ωB97M-V": 145.9, "PW6B95-D3(BJ)": 149.8, "PBE0-D3(BJ)": 146.9, "r²SCAN-D4": 167.5}, {"member": "TiCl4 + Zn(C2H5)2 → Ti(C2H5)Cl3 + Zn(C2H5)Cl", "ωB97M-V": -28.4, "PW6B95-D3(BJ)": -21.8, "PBE0-D3(BJ)": -20.7, "r²SCAN-D4": -11.7}], "agreement": {"margin": 4.0, "all methods": {"on_each_member's_sign": {"agree": 24, "disagree": 1, "too_close_to_tell": 7}, "on_each_pair's_order": {"agree": 433, "disagree": 15, "too_close_to_tell": 48}}, "PW6B95-D3(BJ) against ωB97M-V": {"on_each_member's_sign": {"agree": 25, "disagree": 0, "too_close_to_tell": 7}, "on_each_pair's_order": {"agree": 451, "disagree": 3, "too_close_to_tell": 42}, "mean_difference": 5.57, "mean_absolute_difference_as_percent_of_the_mean_size": 16.2, "mean_absolute_difference_in_changes_between_members_as_percent_of_their_mean_size": 10.5}, "PBE0-D3(BJ) against ωB97M-V": {"on_each_member's_sign": {"agree": 25, "disagree": 0, "too_close_to_tell": 7}, "on_each_pair's_order": {"agree": 448, "disagree": 3, "too_close_to_tell": 45}, "mean_difference": 6.1, "mean_absolute_difference_as_percent_of_the_mean_size": 17.1, "mean_absolute_difference_in_changes_between_members_as_percent_of_their_mean_size": 12.5}, "r²SCAN-D4 against ωB97M-V": {"on_each_member's_sign": {"agree": 24, "disagree": 1, "too_close_to_tell": 7}, "on_each_pair's_order": {"agree": 440, "disagree": 13, "too_close_to_tell": 43}, "mean_difference": 11.7, "mean_absolute_difference_as_percent_of_the_mean_size": 30.6, "mean_absolute_difference_in_changes_between_members_as_percent_of_their_mean_size": 21.4}}}, {"quantity": "the enthalpy of the fastest path's highest saddle over the free reactants at 298 K, in kJ/mol", "methods_and_checks": ["Single points in def2-TZVPD in PySCF, on ωB97X-D3(BJ) structures (or in a few cases ωB97X-V's) that the learned potential OrbMol-v2 proposed, with harmonic thermal terms. Each is one reaction of free molecules in the gas, which was listed by rule, and the pair may react faster in another way. Against measurements on small molecules, ωB97M-V missed three of our five marks. Its reaction enthalpies are off by 7 kJ/mol on average (8%) in 27 cases with no transition metal, which passed, and by 20 (24%) in 14 with one, which missed. Its 16 rates of abstraction are off threefold on average, which passed. Its 12 other rates are off twentyfold, and their changes between like cases by 106%, which missed. The worst are its only two of transition metals: Ti(NMe2)4 with NH3 is ten million times too slow, for no known reason, and Fe(CO)4 with H2, which changes spin, 20,000 times too fast. Its 20 activation energies are off by 7 kJ/mol (42%), which missed. In that order CCSD(T), which lacks that Ti case, is off by 6%, 16%, elevenfold, eightfold and 21%. Four more cases have no calculated rate. Nearly all the rates are of silanes and germanes, and none is of Mo, W, Ru, Rh or Ir, nor of an exchange between centres, a silylation, an addition to an oxo or a transfer of O."], "members": [{"member": "TiCl4 + (CH3)2NNH2 → Ti(CH3N(CH3)NH)Cl3 + HCl", "ωB97M-V": 10.1, "PW6B95-D3(BJ)": 9.9, "PBE0-D3(BJ)": 0.7, "r²SCAN-D4": 1.6}, {"member": "TiCl4 + (CH3)3CNH2 → Ti((CH3)3CNH)Cl3 + HCl", "ωB97M-V": 53.8, "PW6B95-D3(BJ)": 52.6, "PBE0-D3(BJ)": 42.2, "r²SCAN-D4": 43.0}, {"member": "TiCl4 + Al(C2H5)3 → Ti(C2H5)Cl3 + Al(C2H5)2Cl", "note": "Its own record has doubts.", "ωB97M-V": -18.4, "PW6B95-D3(BJ)": -25.3, "PBE0-D3(BJ)": -21.9, "r²SCAN-D4": -19.8}, {"member": "TiCl4 + Al(CH3)3 → Ti(CH3)Cl3 + Al(CH3)2Cl", "note": "Its own record has doubts.", "ωB97M-V": -22.8, "PW6B95-D3(BJ)": -22.8, "PBE0-D3(BJ)": -19.8, "r²SCAN-D4": -10.7}, {"member": "TiCl4 + CH3CH(CH3)OH → Ti(CH3CH(CH3)O)Cl3 + HCl", "ωB97M-V": 10.5, "PW6B95-D3(BJ)": 12.3, "PBE0-D3(BJ)": 4.5, "r²SCAN-D4": -0.6}, {"member": "TiCl4 + CH3CH2OH → Ti(CH3CH2O)Cl3 + HCl", "ωB97M-V": 13.8, "PW6B95-D3(BJ)": 15.6, "PBE0-D3(BJ)": 8.2, "r²SCAN-D4": 2.5}, {"member": "TiCl4 + CH3OH → Ti(CH3O)Cl3 + HCl", "ωB97M-V": 19.3, "PW6B95-D3(BJ)": 21.1, "PBE0-D3(BJ)": 13.8, "r²SCAN-D4": 7.6}, {"member": "TiCl4 + CH3SH → Ti(CH3S)Cl3 + HCl", "ωB97M-V": 77.8, "PW6B95-D3(BJ)": 68.7, "PBE0-D3(BJ)": 57.1, "r²SCAN-D4": 57.3}, {"member": "TiCl4 + H2O2 → Ti(OOH)Cl3 + HCl", "ωB97M-V": 25.7, "PW6B95-D3(BJ)": 25.6, "PBE0-D3(BJ)": 21.9, "r²SCAN-D4": 5.2}, {"member": "TiCl4 + HBr → TiBrCl3 + HCl", "ωB97M-V": 60.4, "PW6B95-D3(BJ)": 50.9, "PBE0-D3(BJ)": 41.4, "r²SCAN-D4": 38.8}, {"member": "TiCl4 + HI → TiCl3I + HCl", "ωB97M-V": 72.8, "PW6B95-D3(BJ)": 58.5, "PBE0-D3(BJ)": 49.2, "r²SCAN-D4": 49.2}, {"member": "TiCl4 + HN(CH3)2 → Ti(N(CH3)2)Cl3 + HCl", "ωB97M-V": 46.2, "PW6B95-D3(BJ)": 48.1, "PBE0-D3(BJ)": 35.2, "r²SCAN-D4": 33.3}, {"member": "TiCl4 + N2H4 → Ti(NH2NH)Cl3 + HCl", "ωB97M-V": 10.2, "PW6B95-D3(BJ)": 12.7, "PBE0-D3(BJ)": -1.1, "r²SCAN-D4": -3.0}, {"member": "TiCl4 + PH3 → Ti(PH2)Cl3 + HCl", "ωB97M-V": 155.3, "PW6B95-D3(BJ)": 146.2, "PBE0-D3(BJ)": 131.5, "r²SCAN-D4": 137.0}, {"member": "TiCl4 + Si2Cl6 → Ti(SiCl3)Cl3 + SiCl4", "ωB97M-V": 218.1, "PW6B95-D3(BJ)": 192.5, "PBE0-D3(BJ)": 207.8, "r²SCAN-D4": 222.0}, {"member": "TiCl4 + Si2H6 → Ti(SiH3)Cl3 + SiH3Cl", "ωB97M-V": 166.3, "PW6B95-D3(BJ)": 151.5, "PBE0-D3(BJ)": 156.2, "r²SCAN-D4": 168.8}, {"member": "TiCl4 + Si2H6 → TiHCl3 + SiH3SiH2Cl", "ωB97M-V": 119.3, "PW6B95-D3(BJ)": 110.1, "PBE0-D3(BJ)": 107.1, "r²SCAN-D4": 116.2}, {"member": "TiCl4 + SiH(CH3)3 → TiHCl3 + SiCl(CH3)3", "ωB97M-V": 97.6, "PW6B95-D3(BJ)": 92.8, "PBE0-D3(BJ)": 88.6, "r²SCAN-D4": 96.8}, {"member": "TiCl4 + SiH2Cl2 → Ti(SiHCl2)Cl3 + HCl", "ωB97M-V": 195.5, "PW6B95-D3(BJ)": 184.0, "PBE0-D3(BJ)": 171.3, "r²SCAN-D4": 182.5}, {"member": "TiCl4 + SiH2Cl2 → TiHCl3 + SiHCl3", "note": "Its own record has doubts.", "ωB97M-V": 112.3, "PW6B95-D3(BJ)": 102.0, "PBE0-D3(BJ)": 97.0, "r²SCAN-D4": 104.1}, {"member": "TiCl4 + SiH2I2 → TiCl3I + SiH2ClI", "ωB97M-V": 103.3, "PW6B95-D3(BJ)": 87.0, "PBE0-D3(BJ)": 88.5, "r²SCAN-D4": 97.5}, {"member": "TiCl4 + SiH3N(CH3)2 → Ti(N(CH3)2)Cl3 + SiH3Cl", "ωB97M-V": 31.2, "PW6B95-D3(BJ)": 27.1, "PBE0-D3(BJ)": 27.1, "r²SCAN-D4": 34.5}, {"member": "TiCl4 + SiH4 → Ti(SiH3)Cl3 + HCl", "ωB97M-V": 190.2, "PW6B95-D3(BJ)": 182.2, "PBE0-D3(BJ)": 168.8, "r²SCAN-D4": 179.6}, {"member": "TiCl4 + SiHCl3 → Ti(SiCl3)Cl3 + HCl", "ωB97M-V": 204.5, "PW6B95-D3(BJ)": 190.9, "PBE0-D3(BJ)": 178.0, "r²SCAN-D4": 188.1}], "agreement": {"margin": 4.0, "all methods": {"on_each_member's_sign": {"agree": 20, "disagree": 0, "too_close_to_tell": 4}, "on_each_pair's_order": {"agree": 259, "disagree": 3, "too_close_to_tell": 14}}, "PW6B95-D3(BJ) against ωB97M-V": {"on_each_member's_sign": {"agree": 24, "disagree": 0}, "on_each_pair's_order": {"agree": 263, "disagree": 1, "too_close_to_tell": 12}, "mean_difference": -6.62, "mean_absolute_difference_as_percent_of_the_mean_size": 8.8, "mean_absolute_difference_in_changes_between_members_as_percent_of_their_mean_size": 9.7}, "PBE0-D3(BJ) against ωB97M-V": {"on_each_member's_sign": {"agree": 22, "disagree": 0, "too_close_to_tell": 2}, "on_each_pair's_order": {"agree": 266, "disagree": 0, "too_close_to_tell": 10}, "mean_difference": -12.5, "mean_absolute_difference_as_percent_of_the_mean_size": 15.0, "mean_absolute_difference_in_changes_between_members_as_percent_of_their_mean_size": 10.6}, "r²SCAN-D4 against ωB97M-V": {"on_each_member's_sign": {"agree": 20, "disagree": 0, "too_close_to_tell": 4}, "on_each_pair's_order": {"agree": 262, "disagree": 2, "too_close_to_tell": 12}, "mean_difference": -9.23, "mean_absolute_difference_as_percent_of_the_mean_size": 13.0, "mean_absolute_difference_in_changes_between_members_as_percent_of_their_mean_size": 12.2}}}]}